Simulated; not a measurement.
{"material": "Pn-3m SiC₂N₄(110) on R3m RbIO₃(11-20)", "family": "junctions of semiconductors and insulators", "design": {"substrate": "RbIO3", "film": "SiC2N4", "fit": 1}, "method": "One abrupt interface between two stoichiometric slabs in vacuum, at 0 K, with the film strained to the substrate. Indices are on the axes of each space group's standard setting. Each crystal was relaxed beforehand in r²SCAN+rVV10 in VASP. The learned potential PET-MAD ranked its faces and endings, and with D3 chose the arrangement, and but for magnetic metals and some other magnets set the film's thinning and inner displacements and each slab's far face, which DFT holds as they are. r²SCAN+rVV10 in our DFT code (PAW, 480 eV, dipole correction) relaxed up to 6 Å on each side of the interface, and the same atoms of each slab alone, for up to three pairs of endings. The values are those of the pair with the highest work of separation less the cost of its two cuts, which is the potential's less what the bare slabs gain in DFT. Band edges are those of the unstrained bulk crystals in HSE06, plus any spin–orbit shift from r²SCAN in VASP, lined up by the atoms' potentials in each slab's middle, and followed to the interface along any field there.", "check_against_measurements": {"summary": "The valence offsets were compared with published measurements on 103 pairs, whatever face was measured, and the conduction offsets on 40, many of them derived from measured gaps. They were 0.91 and 0.93 eV off (root mean square). Half of the valence offsets were within 0.38 eV, but 19 missed by over 1 eV, and the worst by 3.9 eV. Sorted afterwards, those with a face that is said to be made neutral by a partly filled plane, or with a warning of a field, did no better than predicting no change, and those with a gap of over 6 eV were about 1.2 eV off. The work and the dipole are unchecked. About a fifth of the library was added after this comparison: most of its magnets, ordered alloys and semimetals, every crystal of over 24 atoms, and those with Pr, Nd or a noble gas.", "properties": {"valence offset": {"bar": "missed, with a mean error in a change of 0.92 eV, against a bar of 0.35 and 1.76 for predicting no change", "least_change_taken_as_resolved": "0.95 eV"}, "conduction offset": {"bar": "missed, with a mean error in a change of 0.70 eV, against a bar of 0.35 and 1.42 for predicting no change", "least_change_taken_as_resolved": "0.95 eV"}}}, "warnings": ["Nothing tests how far the two crystals would react in time, or whether this interface could be grown. Other faces, endings or oxygen contents can give very different values."], "caution": "Some of these results are doubtful; see the notes after them.", "substrate": {"formula": "RbIO3", "space_group": "R3m", "lattice_lengths_A": [6.315, 6.315, 7.751], "face": "(11-20)", "cells_in_the_ending": 1, "outer_planes_before_relaxing": "O, RbIO at 1.4 Å, O at 2.8 Å", "on_the_relaxed_bare_face": "each element's outermost atom lies at a depth of 0.0 Å for O, 1.1 Å for I and 1.2 Å for Rb", "hse06_gap_eV": 3.59, "r2scan_rvv10_gap_without_spin_orbit_coupling_eV": 3.05, "spin_orbit_coupling_included": true, "bare_ionisation_energy_eV": 6.67, "bare_electron_affinity_eV": 3.09}, "film": {"formula": "SiC2N4", "space_group": "Pn-3m", "lattice_lengths_A": [6.639, 6.639, 6.639], "face": "(110)", "cells_in_the_ending": 1, "outer_planes_before_relaxing": "N, C at 1.0 Å, N at 2.0 Å (the cut goes through a plane of N₂, and leaves it partly filled, with N)", "on_the_relaxed_bare_face": "each element's outermost atom lies at a depth of 0.0 Å for N, 0.1 Å for C and 0.9 Å for Si", "note": "The lattice lengths are the unstrained crystal's, and the bare levels the strained film's.", "hse06_gap_eV": 5.56, "r2scan_rvv10_gap_without_spin_orbit_coupling_eV": 4.79, "spin_orbit_coupling_included": false, "bare_ionisation_energy_eV": 7.14, "bare_electron_affinity_eV": 1.58}, "fit": "1 cell of SiC₂N₄(110) on 2 of RbIO₃(11-20), with [001] along [1-102], in 56.5 Å² and 116 atoms; the film is strained by −4.7% and −4.9% in the plane and +6.4% along its normal", "values": {"valence_offset_eV": 0.35, "conduction_offset_eV": 2.33, "work_of_separation_J_per_m2": 0.27, "shortest_distance_across_A": 1.66, "interface_dipole_eV": 0.82, "alignment": "staggered (type II), with the lower conduction edge in RbIO₃ and the higher valence edge in SiC₂N₄"}, "standard_errors": {"valence_offset_eV": 0.13, "conduction_offset_eV": 0.13, "interface_dipole_eV": 0.13}, "definitions": {"valence_offset_eV": "The film's valence edge less the substrate's.", "conduction_offset_eV": "The film's conduction edge less the substrate's.", "work_of_separation_J_per_m2": "The energy to part the interface into two relaxed slabs, with the film still strained.", "shortest_distance_across_A": "The shortest distance between an atom of the substrate and one of the film.", "interface_dipole_eV": "How far joining raises the film's levels against the substrate's, from where a common vacuum level puts them.", "standard_errors": "Rough allowances for tied endings, a field in a slab, charge in r²SCAN's bands or a semimetal's gap on the k-mesh. They aren't statistical, and leave out the method's own error."}, "search": ["the learned potential PET-MAD, with D3's dispersion, relaxed 32 placings, and has a work of separation of 0.31 J/m² for this one", "RbIO₃ ends, before relaxing and in one cell of its face, in O, RbIO at 1.4 Å, O at 2.8 Å", "SiC₂N₄ ends, before relaxing and in one cell of its face, in N, C at 1.0 Å, N at 2.0 Å (the cut goes through a plane of N₂, and leaves it partly filled, with N)"], "other_endings": [], "bonding": "shortest distance across 1.66 Å (Si–O, the film's atom first); contacts within 1.17 times their covalent radii and 0.7 Å of both atoms' shortest: Si–O 1.8 per nm² at 1.66 Å, N–Rb 3.5 per nm² at 2.79–3.19 Å, C–Rb 1.8 per nm² at 3.41 Å", "structure": {"cell_A": [[0.013, 6.324, 0.0], [-8.937, 0.0, 0.0], [0.0, 0.0, 53.76]], "symbols": "O Rb I O O O Rb I O O O Rb I O O O Rb I O O O Rb I O O O Rb I O O O Rb I O O O Rb I O O O Rb I O O O Rb I O O O Rb I O O O Rb I O O N C N Si Si C C N N N N N N C C N N Si Si C C N N N N N N C C N N Si Si C C N N N N N N C C N N Si Si C C N N N N N C N", "substrate_atoms": 60, "positions_from_the_learned_potential_A": [[-2.19, 1.74, 7.39], [-4.43, 3.22, 8.6], [-2.14, 0.27, 8.45], [-0.33, 6.24, 8.52], [-2.37, 1.08, 10.07], [-2.3, 4.35, 10.24], [-4.49, 6.26, 11.69], [-2.17, 3.22, 11.68], [-0.35, 2.99, 11.67], [-2.32, 4.41, 13.06], [-2.33, 1.25, 13.46], [-4.46, 3.16, 14.84], [-2.18, 0.08, 14.84], [-0.36, 6.19, 14.84], [-2.33, 1.25, 16.22], [-2.32, 4.41, 16.62], [-4.47, 0.0, 18.0], [-2.17, 3.24, 18.0], [-0.37, 3.03, 18.0], [-2.32, 4.41, 19.37], [-2.33, 1.25, 19.77], [-4.44, 3.14, 21.16], [-2.16, 0.1, 21.2], [-0.33, 6.18, 21.15], [-2.28, 1.27, 22.58], [-2.3, 4.38, 22.87], [-4.51, 0.14, 24.34], [-2.13, 3.51, 24.48], [-0.34, 3.14, 24.44], [-2.2, 4.93, 25.61], [-6.66, 1.74, 7.39], [-8.9, 3.22, 8.6], [-6.61, 0.27, 8.45], [-4.8, 6.24, 8.52], [-6.84, 1.08, 10.07], [-6.77, 4.35, 10.24], [-0.02, 6.26, 11.69], [-6.64, 3.22, 11.68], [-4.82, 2.99, 11.67], [-6.79, 4.41, 13.06], [-6.79, 1.25, 13.46], [-8.93, 3.16, 14.84], [-6.65, 0.08, 14.84], [-4.83, 6.19, 14.84], [-6.79, 1.25, 16.22], [-6.79, 4.41, 16.62], [-8.94, 0.0, 18.0], [-6.64, 3.24, 18.0], [-4.84, 3.03, 18.0], [-6.79, 4.41, 19.37], [-6.79, 1.25, 19.77], [-0.0, 3.13, 21.21], [-6.63, 0.06, 21.17], [-4.79, 6.2, 21.14], [-6.78, 1.24, 22.56], [-6.78, 4.44, 22.74], [-8.76, 0.08, 24.46], [-6.53, 3.4, 24.26], [-4.72, 3.13, 24.11], [-6.57, 4.72, 25.49], [-2.03, 1.03, 46.37], [-1.66, 1.44, 45.33], [-1.23, 1.86, 44.23], [-1.41, 2.41, 42.73], [-5.98, 5.16, 41.35], [-4.03, 3.62, 42.29], [-8.41, 4.41, 41.88], [-5.23, 3.96, 42.18], [-2.93, 3.23, 42.38], [-7.63, 5.24, 41.35], [-0.27, 3.67, 42.33], [-5.12, 0.0, 40.57], [-1.26, 1.24, 41.52], [-5.51, 0.91, 39.82], [-1.37, 1.14, 40.32], [-5.8, 1.82, 39.12], [-1.47, 1.06, 39.12], [-5.83, 2.81, 37.77], [-1.41, 0.07, 37.77], [-8.09, 4.6, 37.78], [-3.62, 4.61, 37.76], [-0.08, 5.36, 37.82], [-7.15, 3.85, 37.75], [-2.8, 5.48, 37.75], [-4.44, 3.74, 37.78], [-1.41, 1.07, 36.42], [-5.77, 1.79, 36.42], [-1.37, 1.44, 35.27], [-5.85, 1.43, 35.27], [-1.33, 1.82, 34.13], [-5.94, 1.06, 34.13], [-1.36, 2.81, 32.77], [-5.88, 0.07, 32.78], [-3.62, 4.6, 32.79], [-8.09, 4.61, 32.76], [-4.55, 5.36, 32.83], [-2.68, 3.85, 32.76], [-7.27, 5.48, 32.75], [-8.91, 3.74, 32.79], [-5.72, 1.03, 31.38], [-1.44, 1.81, 31.37], [-6.38, 1.91, 30.85], [-2.07, 1.49, 30.42], [-6.96, 2.81, 30.32], [-2.71, 1.23, 29.39], [-7.77, 3.42, 28.95], [-3.44, 6.12, 29.02], [-1.46, 4.43, 29.33], [-5.86, 5.44, 28.41], [-2.68, 4.67, 29.24], [-0.33, 4.12, 29.46], [-4.9, 6.24, 28.33], [-6.84, 4.79, 28.48], [-8.1, 2.29, 27.81], [-7.29, 1.88, 26.93], [-6.58, 1.45, 26.08]], "relaxed_positions_A": [[-2.19, 1.74, 7.39], [-4.43, 3.22, 8.6], [-2.14, 0.27, 8.45], [-0.33, 6.24, 8.52], [-2.37, 1.08, 10.07], [-2.3, 4.35, 10.24], [-4.49, 6.26, 11.69], [-2.17, 3.22, 11.68], [-0.35, 2.99, 11.67], [-2.32, 4.41, 13.06], [-2.33, 1.25, 13.46], [-4.46, 3.16, 14.84], [-2.18, 0.08, 14.84], [-0.36, 6.19, 14.84], [-2.33, 1.25, 16.22], [-2.32, 4.41, 16.62], [-4.47, 0.0, 18.0], [-2.17, 3.24, 18.0], [-0.37, 3.03, 18.0], [-2.32, 4.41, 19.37], [-2.33, 1.25, 19.77], [-4.49, 3.19, 21.0], [-2.14, 0.2, 21.24], [-0.34, 6.25, 21.18], [-2.23, 1.47, 22.54], [-2.03, 4.69, 23.46], [-4.4, 0.29, 24.13], [-2.36, 3.54, 24.79], [-0.68, 3.15, 25.29], [-2.7, 5.06, 26.04], [-6.66, 1.74, 7.39], [-8.9, 3.22, 8.6], [-6.61, 0.27, 8.45], [-4.8, 6.24, 8.52], [-6.84, 1.08, 10.07], [-6.77, 4.35, 10.24], [-0.02, 6.26, 11.69], [-6.64, 3.22, 11.68], [-4.82, 2.99, 11.67], [-6.79, 4.41, 13.06], [-6.79, 1.25, 13.46], [-8.93, 3.16, 14.84], [-6.65, 0.08, 14.84], [-4.83, 6.19, 14.84], [-6.79, 1.25, 16.22], [-6.79, 4.41, 16.62], [-8.94, 0.0, 18.0], [-6.64, 3.24, 18.0], [-4.84, 3.03, 18.0], [-6.79, 4.41, 19.37], [-6.79, 1.25, 19.77], [-0.02, 3.2, 21.15], [-6.66, 0.13, 21.2], [-4.83, 6.23, 21.2], [-6.79, 1.33, 22.57], [-7.18, 4.44, 22.91], [-8.74, 0.26, 24.78], [-6.41, 3.63, 24.34], [-4.68, 3.73, 23.72], [-6.44, 5.03, 25.46], [-2.44, -0.35, 45.74], [-2.06, 0.06, 44.7], [-1.63, 0.48, 43.6], [-1.81, 1.03, 42.1], [-6.39, 3.78, 40.73], [-4.43, 2.24, 41.66], [-8.81, 3.03, 41.25], [-5.63, 2.58, 41.55], [-3.33, 1.84, 41.75], [-8.03, 3.86, 40.72], [-0.67, 2.29, 41.7], [-5.53, -1.38, 39.94], [-1.66, -0.15, 40.89], [-5.92, -0.47, 39.2], [-1.78, -0.24, 39.69], [-6.2, 0.44, 38.49], [-1.87, -0.32, 38.49], [-6.23, 1.43, 37.14], [-1.82, -1.31, 37.14], [-8.49, 3.22, 37.15], [-4.02, 3.23, 37.13], [-0.48, 3.98, 37.19], [-7.55, 2.47, 37.12], [-3.2, 4.1, 37.12], [-4.84, 2.36, 37.15], [-1.81, -0.31, 35.79], [-6.18, 0.41, 35.8], [-1.77, 0.06, 34.64], [-6.26, 0.05, 34.64], [-1.73, 0.44, 33.5], [-6.34, -0.32, 33.5], [-1.76, 1.43, 32.14], [-6.28, -1.31, 32.15], [-4.02, 3.22, 32.16], [-8.49, 3.23, 32.13], [-4.95, 3.98, 32.2], [-3.09, 2.47, 32.13], [-7.67, 4.1, 32.12], [-9.31, 2.36, 32.16], [-6.11, -0.29, 30.83], [-1.78, 0.45, 30.77], [-6.52, 0.76, 30.39], [-2.01, 0.16, 29.63], [-6.88, 1.83, 29.96], [-2.18, -0.14, 28.46], [-7.5, 2.57, 28.56], [-3.04, 4.95, 27.67], [-1.32, 3.11, 28.46], [-5.71, 4.58, 28.2], [-2.46, 3.42, 28.17], [-0.23, 2.75, 28.82], [-4.67, 5.14, 27.97], [-6.79, 4.12, 28.48], [-7.16, 1.64, 27.19], [-6.01, 1.85, 26.7], [-4.98, 2.11, 26.16]], "largest_force_eV_per_A": 0.043}, "notes_on_the_results": {"warnings": ["The slab of SiC₂N₄ carries a field, by which its levels are put 0.85 eV higher at the interface than in its middle. The values are less sure for that.", "Alone, the slab of SiC₂N₄ has states deep in its gap, as a face that isn't fully reconstructed does. Its bare levels, the dipole and the work may therefore be far from a real surface's, and so may the line-up where the crystals hardly bond.", "The joined cell has rearranged, moving an atom of N in SiC₂N₄ by 3.8 Å, and another search could end elsewhere.", "Alone, the slab of SiC₂N₄ has rearranged, moving an atom of N by 3.5 Å. Its bare levels are that slab's, and the work is measured against it.", "In the joined cell, through much of the slab of SiC₂N₄, some distances between neighbours have changed by about 0.9 Å beyond any strain, so it may no longer have the structure that is named."]}, "run_times": ["structure search with the learned potential PET-MAD and D3 (116 atoms): 478 s on 16 vCPUs (AMD EPYC).", "r²SCAN+rVV10 potentials and edges of a bulk crystal in our DFT code, 2 runs (5 to 14 atoms): 5 s each on 16 vCPUs (AMD EPYC).", "HSE06 band edges of a bulk crystal in our DFT code, 2 runs (5 to 14 atoms): 7 s each on 16 vCPUs (AMD EPYC).", "r²SCAN+rVV10 relaxation of a slab in our DFT code, 4 runs (56 to 116 atoms): 86 to 1,476 s each on 16 vCPUs (Intel Xeon).", "r²SCAN+rVV10 single point of a slab in our DFT code, 3 runs (56 to 116 atoms): 39 to 207 s each on 16 vCPUs (Intel Xeon)."]}